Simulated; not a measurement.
{"material": "Pm-3m BaSnO₃(110) on Pnma LaLuO₃(100)", "family": "junctions of semiconductors and insulators", "design": {"substrate": "LaLuO3", "film": "BaSnO3", "fit": 1}, "method": "One abrupt interface between two stoichiometric slabs in vacuum, at 0 K, with the film strained to the substrate. Indices are on the axes of each space group's standard setting. Each crystal was relaxed beforehand in r²SCAN+rVV10 in VASP. The learned potential PET-MAD ranked its faces and endings, and with D3 chose the arrangement, and but for magnetic metals and some other magnets set the film's thinning and inner displacements and each slab's far face, which DFT holds as they are. r²SCAN+rVV10 in our DFT code (PAW, 480 eV, dipole correction) relaxed up to 6 Å on each side of the interface, and the same atoms of each slab alone, for up to three pairs of endings. The values are those of the pair with the highest work of separation less the cost of its two cuts, which is the potential's less what the bare slabs gain in DFT. Band edges are those of the unstrained bulk crystals in HSE06, plus any spin–orbit shift from r²SCAN in VASP, lined up by the atoms' potentials in each slab's middle, and followed to the interface along any field there.", "check_against_measurements": {"summary": "The valence offsets were compared with published measurements on 103 pairs, whatever face was measured, and the conduction offsets on 40, many of them derived from measured gaps. They were 0.91 and 0.93 eV off (root mean square). Half of the valence offsets were within 0.38 eV, but 19 missed by over 1 eV, and the worst by 3.9 eV. Sorted afterwards, those with a face that is said to be made neutral by a partly filled plane, or with a warning of a field, did no better than predicting no change, and those with a gap of over 6 eV were about 1.2 eV off. The work and the dipole are unchecked. About a fifth of the library was added after this comparison: most of its magnets, ordered alloys and semimetals, every crystal of over 24 atoms, and those with Pr, Nd or a noble gas.", "properties": {"valence offset": {"bar": "missed, with a mean error in a change of 0.92 eV, against a bar of 0.35 and 1.76 for predicting no change", "least_change_taken_as_resolved": "0.95 eV"}, "conduction offset": {"bar": "missed, with a mean error in a change of 0.70 eV, against a bar of 0.35 and 1.42 for predicting no change", "least_change_taken_as_resolved": "0.95 eV"}}}, "known_limit": "Where our DFT code holds a lanthanide's 4f shell in the core, it uses pslibrary's PAW files with an added f projector. That projector was set by agreement with VASP, so a repeat in VASP isn't wholly independent.", "warnings": ["The 4f electrons of Lu are held in the core, as for a trivalent atom, by pslibrary's PAW files with an added f projector that was set by agreement with VASP.", "Nothing tests how far the two crystals would react in time, or whether this interface could be grown. Other faces, endings or oxygen contents can give very different values."], "caution": "Some of these results are doubtful; see the notes after them.", "substrate": {"formula": "LaLuO3", "space_group": "Pnma", "lattice_lengths_A": [5.956, 8.295, 5.778], "face": "(100)", "cells_in_the_ending": 1, "outer_planes_before_relaxing": "O₂, LaLu₂O at 1.0 Å, LaO at 1.5 Å, O₂ at 2.3 Å", "on_the_relaxed_bare_face": "each element's outermost atom lies at a depth of 0.0 Å for O, 0.7 Å for La and 0.9 Å for Lu", "hse06_gap_eV": 6.56, "r2scan_rvv10_gap_without_spin_orbit_coupling_eV": 5.11, "spin_orbit_coupling_included": true, "bare_ionisation_energy_eV": 6.6, "bare_electron_affinity_eV": 0.04}, "film": {"formula": "BaSnO3", "space_group": "Pm-3m", "lattice_lengths_A": [4.123, 4.123, 4.123], "face": "(110)", "cells_in_the_ending": 1, "outer_planes_before_relaxing": "O, BaSnO at 1.5 Å, O₂ at 2.9 Å (the cut goes through a plane of O₂, and leaves it partly filled, with O)", "on_the_relaxed_bare_face": "each element's outermost atom lies at a depth of 0.0 Å for O, 1.0 Å for Ba and 1.3 Å for Sn", "note": "The lattice lengths are the unstrained crystal's, and the bare levels the strained film's.", "hse06_gap_eV": 2.58, "r2scan_rvv10_gap_without_spin_orbit_coupling_eV": 1.63, "spin_orbit_coupling_included": true, "bare_ionisation_energy_eV": 7.58, "bare_electron_affinity_eV": 5.0}, "fit": "2 cells of BaSnO₃(110) on 1 of LaLuO₃(100), with [1-10] along [001], in 47.9 Å² and 140 atoms; the film is strained by +0.6% and −0.9% in the plane and +0.2% along its normal", "values": {"valence_offset_eV": -0.3, "conduction_offset_eV": -4.28, "work_of_separation_J_per_m2": 3.01, "shortest_distance_across_A": 2.06, "interface_dipole_eV": 0.69, "alignment": "staggered (type II), with the lower conduction edge in BaSnO₃ and the higher valence edge in LaLuO₃"}, "standard_errors": {}, "definitions": {"valence_offset_eV": "The film's valence edge less the substrate's.", "conduction_offset_eV": "The film's conduction edge less the substrate's.", "work_of_separation_J_per_m2": "The energy to part the interface into two relaxed slabs, with the film still strained.", "shortest_distance_across_A": "The shortest distance between an atom of the substrate and one of the film.", "interface_dipole_eV": "How far joining raises the film's levels against the substrate's, from where a common vacuum level puts them."}, "search": ["the learned potential PET-MAD, with D3's dispersion, relaxed 32 placings, and has a work of separation of 3.14 J/m² for this one", "LaLuO₃ ends, before relaxing and in one cell of its face, in O₂, LaLu₂O at 1.0 Å, LaO at 1.5 Å, O₂ at 2.3 Å", "BaSnO₃ ends, before relaxing and in one cell of its face, in O, BaSnO at 1.5 Å, O₂ at 2.9 Å (the cut goes through a plane of O₂, and leaves it partly filled, with O)"], "other_endings": [], "bonding": "shortest distance across 2.06 Å (Sn–O, the film's atom first); contacts within 1.17 times their covalent radii and 0.7 Å of both atoms' shortest: Sn–O 4.2 per nm² at 2.06 Å, O–Lu 4.2 per nm² at 2.14 Å, O–La 8.3 per nm² at 2.65–3.11 Å, Ba–O 2.1 per nm² at 2.89 Å", "structure": {"cell_A": [[5.778, 0.0, 0.0], [0.0, 8.295, 0.0], [0.0, 0.0, 53.76]], "symbols": "O O La O Lu Lu O La O O O O La O Lu Lu O La O O O O La O Lu Lu O La O O O O La O Lu Lu O La O O O O La O Lu Lu O La O O O O La O Lu Lu O La O O O O La O Lu Lu O La O O O Ba Sn O O O Ba Sn O O O Ba Sn O O O Ba Sn O O O Ba Sn O O O Ba Sn O O O Ba Sn O O O Ba Sn O O O Ba Sn O O O Ba Sn O O O Ba Sn O O O Ba Sn O O O Ba Sn O O O Ba Sn O O", "substrate_atoms": 70, "positions_from_the_learned_potential_A": [[3.69, 4.01, 6.7], [3.69, 0.13, 6.7], [2.97, 6.22, 7.35], [0.62, 2.07, 7.25], [5.63, 0.1, 7.6], [5.63, 4.05, 7.6], [5.24, 6.22, 7.76], [2.86, 2.08, 7.71], [1.67, 4.7, 8.74], [1.67, 7.74, 8.74], [4.71, 3.67, 9.42], [4.71, 0.48, 9.43], [0.13, 6.22, 10.19], [2.21, 2.07, 10.21], [2.87, 0.0, 10.51], [2.87, 4.14, 10.51], [3.55, 6.22, 10.76], [5.71, 2.07, 10.87], [1.13, 4.66, 11.71], [1.13, 7.78, 11.71], [4.02, 3.64, 12.34], [4.02, 0.51, 12.34], [2.81, 6.22, 13.23], [0.67, 2.07, 13.24], [0.0, 0.0, 13.52], [0.0, 4.15, 13.52], [5.1, 6.22, 13.8], [2.97, 2.07, 13.81], [1.76, 4.66, 14.69], [1.76, 7.78, 14.69], [4.65, 3.64, 15.32], [4.65, 0.51, 15.32], [0.08, 6.22, 16.21], [2.22, 2.07, 16.21], [2.89, 0.0, 16.5], [2.89, 4.15, 16.5], [3.56, 6.22, 16.78], [5.7, 2.07, 16.78], [1.13, 4.66, 17.67], [1.13, 7.78, 17.67], [4.02, 3.64, 18.3], [4.02, 0.51, 18.3], [2.81, 6.22, 19.18], [0.67, 2.07, 19.19], [0.0, 0.0, 19.47], [0.0, 4.15, 19.47], [5.1, 6.22, 19.75], [2.97, 2.07, 19.76], [1.76, 4.66, 20.65], [1.76, 7.78, 20.65], [4.63, 3.62, 21.23], [4.63, 0.53, 21.23], [0.08, 6.22, 22.23], [2.2, 2.07, 22.13], [2.9, 8.28, 22.45], [2.89, 4.15, 22.45], [3.58, 6.22, 22.77], [5.67, 2.08, 22.75], [1.17, 4.66, 23.64], [1.17, 7.77, 23.64], [4.08, 3.56, 24.14], [4.09, 0.59, 24.14], [2.86, 6.21, 25.32], [0.65, 2.07, 25.14], [5.76, 8.28, 25.39], [5.77, 4.16, 25.39], [5.12, 6.22, 25.47], [2.96, 2.07, 25.67], [1.72, 4.41, 26.67], [1.72, 8.02, 26.67], [4.46, 4.14, 47.06], [5.66, 2.07, 46.04], [2.97, 4.14, 45.8], [2.64, 2.07, 45.88], [1.31, 4.14, 44.61], [4.21, 4.14, 44.22], [2.9, 2.07, 42.91], [0.02, 4.14, 42.96], [0.05, 2.07, 42.97], [4.36, 4.14, 41.49], [1.48, 4.14, 41.49], [0.03, 2.07, 40.03], [2.92, 4.14, 40.03], [2.92, 2.07, 40.03], [1.48, 4.14, 38.57], [4.36, 4.14, 38.57], [2.92, 2.07, 37.11], [0.03, 4.14, 37.11], [0.03, 2.07, 37.11], [4.36, 4.14, 35.65], [1.48, 4.14, 35.65], [0.03, 2.07, 34.19], [2.92, 4.14, 34.19], [2.92, 2.07, 34.19], [1.48, 4.14, 32.73], [4.36, 4.14, 32.73], [2.92, 2.07, 31.33], [0.03, 4.15, 31.28], [0.09, 2.07, 31.24], [4.32, 4.08, 29.85], [1.43, 4.25, 29.73], [0.0, 2.07, 28.49], [2.93, 4.16, 28.34], [2.66, 2.07, 28.26], [4.4, 3.8, 26.99], [4.46, 8.29, 47.06], [5.66, 6.22, 46.04], [2.97, 8.29, 45.8], [2.64, 6.22, 45.88], [1.31, 8.29, 44.61], [4.21, 8.29, 44.22], [2.9, 6.21, 42.91], [0.02, 8.29, 42.96], [0.05, 6.21, 42.97], [4.36, 8.29, 41.49], [1.48, 8.29, 41.49], [0.03, 6.22, 40.03], [2.92, 8.29, 40.03], [2.92, 6.22, 40.03], [1.48, 8.29, 38.57], [4.36, 8.29, 38.57], [2.92, 6.22, 37.11], [0.03, 8.29, 37.11], [0.03, 6.22, 37.11], [4.36, 8.29, 35.65], [1.48, 8.29, 35.65], [0.03, 6.22, 34.19], [2.92, 8.29, 34.19], [2.92, 6.22, 34.19], [1.48, 8.29, 32.73], [4.36, 8.29, 32.73], [2.92, 6.22, 31.31], [0.03, 8.28, 31.28], [5.77, 6.22, 31.24], [4.32, 0.06, 29.85], [1.43, 8.19, 29.73], [0.04, 6.22, 28.36], [2.93, 8.27, 28.34], [3.14, 6.22, 28.23], [4.4, 0.34, 26.99]], "relaxed_positions_A": [[3.69, 4.01, 6.7], [3.69, 0.13, 6.7], [2.97, 6.22, 7.35], [0.62, 2.07, 7.25], [5.63, 0.1, 7.6], [5.63, 4.05, 7.6], [5.24, 6.22, 7.76], [2.86, 2.08, 7.71], [1.67, 4.7, 8.74], [1.67, 7.74, 8.74], [4.71, 3.67, 9.42], [4.71, 0.48, 9.43], [0.13, 6.22, 10.19], [2.21, 2.07, 10.21], [2.87, 0.0, 10.51], [2.87, 4.14, 10.51], [3.55, 6.22, 10.76], [5.71, 2.07, 10.87], [1.13, 4.66, 11.71], [1.13, 7.78, 11.71], [4.02, 3.64, 12.34], [4.02, 0.51, 12.34], [2.81, 6.22, 13.23], [0.67, 2.07, 13.24], [0.0, 0.0, 13.52], [0.0, 4.15, 13.52], [5.1, 6.22, 13.8], [2.97, 2.07, 13.81], [1.76, 4.66, 14.69], [1.76, 7.78, 14.69], [4.65, 3.64, 15.32], [4.65, 0.51, 15.32], [0.08, 6.22, 16.21], [2.22, 2.07, 16.21], [2.89, 0.0, 16.5], [2.89, 4.15, 16.5], [3.56, 6.22, 16.78], [5.7, 2.07, 16.78], [1.13, 4.66, 17.67], [1.13, 7.78, 17.67], [4.02, 3.64, 18.3], [4.02, 0.51, 18.3], [2.81, 6.22, 19.18], [0.67, 2.07, 19.19], [0.0, 0.0, 19.47], [0.0, 4.15, 19.47], [5.1, 6.22, 19.75], [2.97, 2.07, 19.76], [1.76, 4.66, 20.65], [1.76, 7.78, 20.65], [4.65, 3.64, 21.26], [4.65, 0.5, 21.26], [0.08, 6.22, 22.2], [2.22, 2.07, 22.19], [2.9, 8.28, 22.44], [2.9, 4.16, 22.44], [3.57, 6.22, 22.78], [5.68, 2.07, 22.72], [1.19, 4.67, 23.66], [1.2, 7.77, 23.67], [4.06, 3.59, 24.17], [4.07, 0.55, 24.17], [2.86, 6.22, 25.24], [0.62, 2.07, 25.19], [5.76, 8.27, 25.38], [5.76, 4.17, 25.38], [5.12, 6.22, 25.5], [2.95, 2.07, 25.64], [1.7, 4.42, 26.7], [1.69, 8.02, 26.7], [4.46, 4.14, 47.05], [5.65, 2.07, 46.04], [2.97, 4.14, 45.79], [2.64, 2.07, 45.88], [1.3, 4.14, 44.61], [4.21, 4.14, 44.22], [2.89, 2.06, 42.91], [0.02, 4.14, 42.96], [0.04, 2.07, 42.96], [4.36, 4.14, 41.49], [1.47, 4.14, 41.49], [0.03, 2.07, 40.03], [2.92, 4.14, 40.03], [2.92, 2.07, 40.03], [1.47, 4.14, 38.57], [4.36, 4.14, 38.57], [2.92, 2.07, 37.11], [0.03, 4.14, 37.11], [0.03, 2.07, 37.11], [4.36, 4.14, 35.64], [1.47, 4.14, 35.64], [0.03, 2.07, 34.18], [2.92, 4.14, 34.18], [2.92, 2.07, 34.18], [1.47, 4.14, 32.72], [4.36, 4.14, 32.72], [2.91, 2.07, 31.28], [0.03, 4.15, 31.26], [0.09, 2.07, 31.27], [4.32, 4.07, 29.86], [1.43, 4.24, 29.75], [0.01, 2.07, 28.45], [2.93, 4.16, 28.33], [2.66, 2.07, 28.3], [4.41, 3.81, 27.01], [4.46, 8.29, 47.05], [5.65, 6.21, 46.04], [2.97, 8.29, 45.79], [2.64, 6.22, 45.88], [1.3, 8.29, 44.61], [4.21, 8.29, 44.22], [2.89, 6.21, 42.91], [0.02, 8.29, 42.96], [0.04, 6.21, 42.96], [4.36, 8.29, 41.49], [1.47, 8.29, 41.49], [0.03, 6.22, 40.03], [2.92, 8.29, 40.03], [2.92, 6.22, 40.03], [1.47, 8.29, 38.57], [4.36, 8.29, 38.57], [2.92, 6.22, 37.11], [0.03, 8.29, 37.11], [0.03, 6.22, 37.11], [4.36, 8.29, 35.64], [1.47, 8.29, 35.64], [0.03, 6.22, 34.18], [2.92, 8.29, 34.18], [2.92, 6.22, 34.18], [1.47, 8.29, 32.72], [4.36, 8.29, 32.72], [2.92, 6.22, 31.26], [0.03, 8.28, 31.26], [5.77, 6.22, 31.27], [4.32, 0.07, 29.86], [1.43, 8.19, 29.75], [0.04, 6.22, 28.31], [2.93, 8.27, 28.33], [3.13, 6.22, 28.33], [4.41, 0.33, 27.01]], "largest_force_eV_per_A": 0.036}, "notes_on_the_results": {"warnings": ["BaSnO₃'s bare levels, and so the dipole, are those of its partly filled plane, and may be far from a real surface's. So may the line-up, where the crystals hardly bond."]}, "run_times": ["structure search with the learned potential PET-MAD and D3 (140 atoms): 259 s on 16 vCPUs (Intel Xeon).", "r²SCAN+rVV10 potentials and edges of a bulk crystal in our DFT code (20 atoms): 13 s on 16 vCPUs (AMD EPYC).", "HSE06 band edges of a bulk crystal in our DFT code (20 atoms): 108 s on 60 vCPUs (AMD EPYC).", "r²SCAN+rVV10 potentials and edges of a bulk crystal in our DFT code (5 atoms): 8 s on 16 vCPUs (AMD EPYC).", "HSE06 band edges of a bulk crystal in our DFT code (5 atoms): 6 s on 16 vCPUs (AMD EPYC).", "r²SCAN+rVV10 relaxation of a slab in our DFT code, 2 runs (70 to 140 atoms): 688 to 1,173 s each on 16 vCPUs (Intel Xeon).", "r²SCAN+rVV10 single point of a slab in our DFT code, 2 runs (70 to 140 atoms): 213 to 1,580 s each on 16 vCPUs (Intel Xeon).", "r²SCAN+rVV10 relaxation of a slab in our DFT code (70 atoms): 91 s on 16 vCPUs (Intel Xeon).", "r²SCAN+rVV10 single point of a slab in our DFT code (70 atoms): 67 s on 16 vCPUs (Intel Xeon)."]}